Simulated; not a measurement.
{"property": "nucleation of a metal on a surface: a small cluster, flat against heaped", "metal": "Pd", "atoms": 6, "substrate": "bare TiN(111), ending in Ti", "series": ["Pd clusters on bare TiN(111), ending in Ti, by the number of atoms", "Clusters of 6 atoms on bare TiN(111), ending in Ti, by the metal", "Clusters of 6 Pd atoms, by the substrate"], "slab": "The slab was cut from the bulk crystal, with 7 atomic layers, of which 4 are Ti. The lowest 3 are held at the bulk's places. A held layer of O covers its back. Its cell has 96 atoms. This slab's lowest state is magnetic in r²SCAN+rVV10, and more weakly so in RPBE, which wasn't checked against a measurement.", "method": "Plane-wave PAW DFT, with a dipole correction, a 3×3 k-mesh and 0.15 eV of Gaussian smearing, from which the energies are extrapolated to none. PBEsol (cutoff 510 eV) chose the structures. r²SCAN+rVV10 (570 eV) and RPBE (510 eV) relaxed those again wherever they give a value, with no wider search. All are on r²SCAN+rVV10's lattice. In the DFT code each final energy had a search for lower electronic states with collinear spins, which doesn't try every magnetic order. There is no spin–orbit, zero-point or thermal term, and no vibrations were calculated. The free atom is in each method's lowest state, which needn't be the real atom's.", "search": "The learned potentials PET-MAD-S v1.6.0 and PET-OMat-S v1.0.0 (with D3) and a third one relaxed 506 random, grown and altered starts, and any that split or came within 4.3 Å of its periodic image was dropped. PBEsol at 450 eV on a 2×2 k-mesh shifted off Γ began to relax 20 of their low structures, and went on with 7, of which 3 had the full settings. A potential also chose some of the relaxations' steps, but every structure here ends on DFT's own forces (at most 0.06 eV/Å, or 0.08 in the other relaxed methods).", "definitions": "A cluster is heaped if an atom sits on top of others, or stands over 1.2 Å above one and clearly further from the slab, so an upright one counts. Any other is called flat, and can be tilted, puckered or even three-dimensional. Either may be a saddle. One under which a bond of the slab has parted counts apart, as reacted. Reactions, alloying and defects weren't searched for. But for their difference, the energies are of the lower of flat and heaped, and a positive binding is a gain.", "known_errors": "This method missed our own marks against measurements. In r²SCAN+rVV10, dimers' binding on metals had a median error of 47% (0.09 eV; always guessing the measured median gives 34%), too strong in 6 of 14, with the right sign in 10 of 11 changes over 0.1 eV. Lone atoms' binding, nearly all on metals, had a median error of 26% (0.53 eV; always guessing the measured median gives 15%), too strong in 21 of 26, with the right sign in 48 of 62 changes over 0.1 eV. Whether the flat cluster of six is the lower gave the observed wetting in 50 of 59 pairs, and wrongly said 'wets' in 9 and 'does not wet' in 0, while guessing that metals alone are wetted gets 50. No nitride, silica or passivated face was among these. A search of twice the effort from another seed, on 25 random pairs of this sort, ended over 0.1 eV lower for 8 of 129 structures and as much higher for 1 (by at most 1.2 eV, or 11% of that one's binding against free atoms). It found 6 forms that the first hadn't, and missed 3. With a denser mesh (and a metal one layer thicker) or a wider sheet, the binding per atom of 12 clusters of four against free atoms moved by at most 0.09 eV (2%). Heaped less flat moved by at most 0.11 eV (10% of its mean size), but for one case whose new search missed the lowest heap, by 2.0 eV.", "doubts": ["Bulk Pd is magnetic in r²SCAN+rVV10 and RPBE, which the real metal isn't.", "Some of these results are doubtful; see the notes after them."], "energies_eV": {"heaped less flat, for the whole cluster (positive if flat is lower)": {"PBEsol": 2.75, "r²SCAN+rVV10": 2.74, "RPBE": 2.34}, "binding per atom, against lone adatoms": {"PBEsol": 0.27, "r²SCAN+rVV10": 0.24, "RPBE": 0.14}, "binding of the last atom, against a lone adatom": {"PBEsol": 0.5, "r²SCAN+rVV10": 0.48, "RPBE": 0.32}, "energy per atom over the bulk metal": {"PBEsol": -0.85, "r²SCAN+rVV10": -0.81, "RPBE": -1.04}, "binding per atom, against free atoms": {"PBEsol": 5.3, "r²SCAN+rVV10": 5.25, "RPBE": 4.14}, "binding against two clusters, of 4 and 2 atoms": {"PBEsol": 0.7, "r²SCAN+rVV10": 0.71, "RPBE": 0.37}, "binding against two clusters, of 3 and 3 atoms": {"PBEsol": 0.7, "r²SCAN+rVV10": 0.69, "RPBE": 0.43}}, "agreement_on_the_sign": {"heaped less flat, for the whole cluster (positive if flat is lower)": "all 3 methods agree", "binding per atom, against lone adatoms": "all 3 methods agree"}, "structures_in_PBEsol": {"surface_cell_ang": [[10.35, 0.0], [-5.17, 8.96]], "flat": {"shape": "planar", "raised_atoms": 0, "distances_between_neighbours_ang": [2.79, 2.79, 2.79, 2.79, 2.8, 2.8, 2.84, 2.84, 2.84], "each_atom's_nearest_in_the_slab_ang": ["Ti 2.57, Ti 2.63, Ti 2.64", "Ti 2.58, Ti 2.64, Ti 2.64", "Ti 2.51, Ti 2.51, Ti 2.71", "Ti 2.51, Ti 2.51, Ti 2.72", "Ti 2.57, Ti 2.64, Ti 2.64", "Ti 2.51, Ti 2.51, Ti 2.71"], "heights_over_the_clean_slab's_highest_atom_but_H_ang": [1.99, 1.99, 1.94, 1.94, 1.99, 1.94], "largest_move_of_a_slab_atom_but_H_ang": 0.04, "bader_charge_e": -4.41, "atoms'_Hirshfeld_moments_muB": [0.0, 0.0, 0.0, 0.0, 0.0, 0.0], "moment_of_the_cell_muB": 0.0, "work_function_eV": 4.25, "binding_within_the_cluster_lifted_off_and_frozen_eV": 9.55, "binding_of_that_frozen_cluster_to_the_slab_eV": 22.23, "distance_to_its_periodic_image_ang": 5.5, "atoms_from_its_middle_ang": ["Pd -0.82 1.42 0.02", "Pd -0.82 -1.42 0.02", "Pd -3.23 0.00 -0.02", "Pd 1.61 2.79 -0.02", "Pd 1.64 0.00 0.02", "Pd 1.62 -2.79 -0.02"], "nearest_slab_atoms_ang": ["Ti 0.01 2.98 -1.95", "Ti 2.57 1.50 -1.94", "Ti 0.01 -2.96 -1.95", "Ti -2.57 -1.47 -1.95", "Ti 2.57 -1.48 -1.95", "Ti -2.57 1.48 -1.95", "Ti 0.01 0.01 -1.96", "Ti -5.15 0.01 -1.93", "Ti 2.58 -4.46 -1.93", "Ti 2.58 4.47 -1.93"]}, "heaped": {"shape": "three-dimensional", "raised_atoms": 1, "distances_between_neighbours_ang": [2.62, 2.62, 2.62, 2.76, 2.8, 2.8, 2.86, 2.86, 2.94], "each_atom's_nearest_in_the_slab_ang": ["Ti 2.52, Ti 2.54, Ti 2.64", "Ti 2.60, Ti 2.60, Ti 2.69", "Ti 2.49, Ti 2.55, Ti 2.69", "Ti 2.52, Ti 2.54, Ti 2.64", "Ti 2.49, Ti 2.55, Ti 2.69", "Ti 4.34"], "heights_over_the_clean_slab's_highest_atom_but_H_ang": [1.91, 2.02, 1.96, 1.91, 1.96, 4.05], "largest_move_of_a_slab_atom_but_H_ang": 0.07, "bader_charge_e": -3.99, "atoms'_Hirshfeld_moments_muB": [0.0, 0.0, 0.0, 0.0, 0.0, 0.0], "moment_of_the_cell_muB": 0.0, "work_function_eV": 4.31, "binding_within_the_cluster_lifted_off_and_frozen_eV": 10.44, "binding_of_that_frozen_cluster_to_the_slab_eV": 18.58, "distance_to_its_periodic_image_ang": 5.5, "atoms_from_its_middle_ang": ["Pd 0.09 3.09 -0.39", "Pd 0.13 0.23 -0.28", "Pd 0.12 -2.56 -0.34", "Pd 2.63 1.62 -0.39", "Pd -2.28 -1.18 -0.34", "Pd -0.69 -1.20 1.75"], "nearest_slab_atoms_ang": ["Ti 0.98 -1.24 -2.26", "Ti -1.56 0.23 -2.26", "Ti -1.56 3.22 -2.29", "Ti 3.57 0.26 -2.29", "Ti 1.00 1.74 -2.34", "Ti -1.57 -2.71 -2.24", "Ti 0.99 4.70 -2.27", "Ti 3.57 3.21 -2.27", "Ti -4.14 -1.26 -2.28", "Ti 0.98 -4.21 -2.28"]}}, "lone_adatom": {"binding_against_the_free_atom_eV": {"PBEsol": 5.03, "r²SCAN+rVV10": 5.01, "RPBE": 3.99}, "in_PBEsol": {"each_atom's_nearest_in_the_slab_ang": ["Ti 2.54, Ti 2.54, Ti 2.54"], "heights_over_the_clean_slab's_highest_atom_but_H_ang": [1.9], "largest_move_of_a_slab_atom_but_H_ang": 0.03, "bader_charge_e": -0.96, "atoms'_Hirshfeld_moments_muB": [0.1], "moment_of_the_cell_muB": 4.5, "work_function_eV": 4.45}}, "free_atom's_unpaired_electrons": {"PBEsol": 0.0, "r²SCAN+rVV10": 0.0, "RPBE": 0.0}, "bulk_metal_cohesive_energy_eV": {"PBEsol": 4.44, "r²SCAN+rVV10": 4.44, "RPBE": 3.09}, "clean_slab_in_PBEsol": {"work_function_eV": 4.6}, "other_runs": "Those of the lone adatom, the clean slab and the other references are in this pair's record of two atoms, and each smaller cluster's in its own.", "notes_on_the_results": {"doubts": ["Under the flat cluster of 5, the slab's own moment changed by -7 μB in PBEsol.", "Under the heaped cluster of 5, the slab's own moment changed by -7 μB in PBEsol.", "With 4, 5 and 6 Pd a learned potential gave a lower structure that came too near its periodic image, such as an endless chain, so a larger cell may hold a lower and longer shape.", "The program questioned the state or energy of the lone adatom in PBEsol (unconfirmed_state), the lone adatom in r²SCAN+rVV10 (unconfirmed_state), the lone adatom in RPBE (unconfirmed_state) and the heaped cluster of 5 in r²SCAN+rVV10 (unconfirmed_state).", "The clean slab is magnetic in PBEsol, r²SCAN+rVV10 and RPBE, which may be an artefact, and the energies there include whatever of that magnetism the metal quenches."]}, "run_times": ["relaxations with a learned potential, and not DFT, 5 runs (102 atoms): 1 to 28 s each on one shared H100.", "search for a cluster's structures on the learned potential PET-MAD-S v1.6.0 (102 atoms): 628 s on 8 vCPUs (AMD EPYC).", "search for a cluster's structures on the learned potential PET-OMat-S v1.0.0 (102 atoms): 599 s on 8 vCPUs (AMD EPYC).", "PBEsol points of a first look at a cluster, in the DFT code, 10 runs (102 atoms): 105 to 230 s each on 16 vCPUs (AMD EPYC, AMD EPYC 9755, Intel Xeon, Intel Xeon 6975P-C).", "PBEsol points of a first look at a cluster (first steps chosen on PET-MAD-S v1.6.0, corrected to them), in the DFT code, 7 runs (102 atoms): 106 to 289 s each on 16 vCPUs (AMD EPYC, AMD EPYC 9755, Intel Xeon, Intel Xeon Platinum 8375C).", "PBEsol points of a first look at a cluster (first steps chosen on PET-OMat-S v1.0.0, corrected to them), in the DFT code, 3 runs (102 atoms): 196 to 237 s each on 16 vCPUs (AMD EPYC 9755, Intel Xeon).", "PBEsol points that relax a cluster (first steps chosen on PET-OMat-S v1.0.0, corrected to them), in the DFT code (102 atoms): 295 s on 16 vCPUs (AMD EPYC).", "PBEsol points that relax a cluster (first steps chosen on PET-MAD-S v1.6.0, corrected to them), in the DFT code, 2 runs (102 atoms): 89 to 202 s each on 16 vCPUs (AMD EPYC, Intel Xeon).", "PBEsol points that relax a cluster, in the DFT code, 2 runs (102 atoms): 47 to 49 s each on 16 vCPUs (AMD EPYC, AMD EPYC 9R45).", "PBEsol points that relax a cluster, with the search for lower states (first steps chosen on PET-OMat-S v1.0.0, corrected to them), in the DFT code (102 atoms): 907 s on 32 vCPUs (Intel Xeon).", "PBEsol points that relax a cluster, with the search for lower states (first steps chosen on PET-MAD-S v1.6.0, corrected to them), in the DFT code, 2 runs (102 atoms): 515 to 575 s each on 32 vCPUs (AMD EPYC 9755, Intel Xeon).", "r²SCAN+rVV10 points that relax a cluster, with the search for lower states (first steps chosen on PET-OMat-S v1.0.0, corrected to them), in the DFT code (102 atoms): 2,984 s on 32 vCPUs (Intel Xeon).", "RPBE points that relax a cluster, with the search for lower states (first steps chosen on PET-OMat-S v1.0.0, corrected to them), in the DFT code (102 atoms): 858 s on 32 vCPUs (AMD EPYC 9755).", "PBEsol single points of a cluster lifted off its slab, with the search for lower states, in the DFT code, 2 runs (6 atoms): 121 to 145 s each on 8 vCPUs (AMD EPYC 9755, Intel Xeon).", "r²SCAN+rVV10 points that relax a cluster, with the search for lower states (first steps chosen on PET-MAD-S v1.6.0, corrected to them), in the DFT code (102 atoms): 2,312 s on 32 vCPUs (AMD EPYC 9755).", "RPBE points that relax a cluster, with the search for lower states (first steps chosen on PET-MAD-S v1.6.0, corrected to them), in the DFT code (102 atoms): 1,228 s on 32 vCPUs (AMD EPYC 9755)."]}